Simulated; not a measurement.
{"formula": "Mg3PdO2(BO3)2", "space_group": "C2/m", "property": "infrared spectrum", "method": {"name": "r²SCAN, from the harmonic vibrations at Γ and the Born charges", "program": "dft", "known_error": "In our tests of r²SCAN on 200 measured infrared and Raman lines of 41 crystals, half of the frequencies were within 1.6% and nine in ten within 7%, soft ones worst, but no intensity was compared with a measurement."}, "notes": ["By symmetry, the optical modes are 12Ag + 6Bg, seen in Raman spectra alone; and 7Au + 14Bu, seen in infrared spectra alone.", "Only a few kinds of bond are examined in naming a mode's motion, so it may also stretch others.", "The lines are at their harmonic, transverse frequencies. Stability away from Γ wasn't calculated. Intensities are areas, averaged over directions and for a mole of the formula as it's written. A relative one has the largest as 100, and is null where symmetry forbids the line. Brackets give the direction of the field that is absorbed. Only the main shares of the kinetic energy are given.", "The remaining notes are on the crystal's structure and ground state.", "In our tests on compounds of Rh, Ir, Pd, Pt or Au with oxygen or a halogen, the gap in r²SCAN was typically 30 to 50% narrower than HSE06's, which may itself be too wide."], "caution": "Some of these results are doubtful; see the notes after them.", "values": {"infrared_active_lines": 21, "strongest_line_cm-1": 1131, "its_intensity_km_per_mol": 2386, "total_intensity_km_per_mol": 10112, "highest_polar_longitudinal_frequency_cm-1": 1483, "lines": [{"frequency_cm-1": 96, "symmetry": "Au (∥ b)", "relative_intensity": 0, "raman_active": false, "kinetic_energy": "O 43%, Mg 33%, Pd 21%"}, {"frequency_cm-1": 159, "symmetry": "Bu (⊥ b)", "relative_intensity": 0, "raman_active": false, "kinetic_energy": "O 40%, Pd 27%, Mg 27%"}, {"frequency_cm-1": 165, "symmetry": "Bg", "relative_intensity": null, "raman_active": true, "kinetic_energy": "Mg 51%, O 43%"}, {"frequency_cm-1": 178, "symmetry": "Ag", "relative_intensity": null, "raman_active": true, "kinetic_energy": "O 45%, Mg 45%"}, {"frequency_cm-1": 219, "symmetry": "Bu (⊥ b)", "relative_intensity": 4, "raman_active": false, "kinetic_energy": "Mg 39%, Pd 38%, O 21%"}, {"frequency_cm-1": 238, "symmetry": "Au (∥ b)", "relative_intensity": 0, "raman_active": false, "kinetic_energy": "O 41%, Mg 38%, Pd 19%"}, {"frequency_cm-1": 240, "symmetry": "Au (∥ b)", "relative_intensity": 3, "raman_active": false, "kinetic_energy": "O 73%, Mg 20%", "motion": "turns BO₃ groups"}, {"frequency_cm-1": 266, "symmetry": "Bg", "relative_intensity": null, "raman_active": true, "kinetic_energy": "O 93%", "motion": "turns BO₃ groups"}, {"frequency_cm-1": 289, "symmetry": "Bg", "relative_intensity": null, "raman_active": true, "kinetic_energy": "O 95%", "motion": "turns BO₃ groups"}, {"frequency_cm-1": 291, "symmetry": "Bu (⊥ b)", "relative_intensity": 16, "raman_active": false, "kinetic_energy": "O 67%, Mg 22%"}, {"frequency_cm-1": 309, "symmetry": "Ag", "relative_intensity": null, "raman_active": true, "kinetic_energy": "O 77%", "motion": "shifts BO₃ groups"}, {"frequency_cm-1": 313, "symmetry": "Bu (⊥ b)", "relative_intensity": 2, "raman_active": false, "kinetic_energy": "Mg 86%"}, {"frequency_cm-1": 324, "symmetry": "Ag", "relative_intensity": null, "raman_active": true, "kinetic_energy": "Mg 71%, O 24%"}, {"frequency_cm-1": 364, "symmetry": "Ag", "relative_intensity": null, "raman_active": true, "kinetic_energy": "O 78%, Mg 16%", "motion": "stretches Mg–O"}, {"frequency_cm-1": 373, "symmetry": "Au (∥ b)", "relative_intensity": 25, "raman_active": false, "kinetic_energy": "Mg 51%, O 39%", "motion": "stretches Mg–O"}, {"frequency_cm-1": 373, "symmetry": "Bu (⊥ b)", "relative_intensity": 24, "raman_active": false, "kinetic_energy": "Mg 56%, O 32%", "motion": "stretches Mg–O"}, {"frequency_cm-1": 385, "symmetry": "Bg", "relative_intensity": null, "raman_active": true, "kinetic_energy": "Mg 47%, O 46%", "motion": "stretches Mg–O"}, {"frequency_cm-1": 405, "symmetry": "Bu (⊥ b)", "relative_intensity": 35, "raman_active": false, "kinetic_energy": "O 49%, Mg 44%", "motion": "stretches Mg–O"}, {"frequency_cm-1": 407, "symmetry": "Au (∥ b)", "relative_intensity": 0, "raman_active": false, "kinetic_energy": "O 61%, Mg 36%", "motion": "stretches Mg–O"}, {"frequency_cm-1": 413, "symmetry": "Bu (⊥ b)", "relative_intensity": 20, "raman_active": false, "kinetic_energy": "Mg 56%, O 25%, Pd 18%", "motion": "stretches Mg–O"}, {"frequency_cm-1": 425, "symmetry": "Ag", "relative_intensity": null, "raman_active": true, "kinetic_energy": "O 93%", "motion": "stretches Mg–O"}, {"frequency_cm-1": 431, "symmetry": "Ag", "relative_intensity": null, "raman_active": true, "kinetic_energy": "O 49%, Mg 47%", "motion": "stretches Mg–O"}, {"frequency_cm-1": 518, "symmetry": "Bg", "relative_intensity": null, "raman_active": true, "kinetic_energy": "O 100%", "motion": "stretches Pd–O"}, {"frequency_cm-1": 540, "symmetry": "Bu (⊥ b)", "relative_intensity": 15, "raman_active": false, "kinetic_energy": "O 75%, Mg 18%", "motion": "stretches Mg–O"}, {"frequency_cm-1": 547, "symmetry": "Au (∥ b)", "relative_intensity": 47, "raman_active": false, "kinetic_energy": "O 81%, Pd 19%", "motion": "stretches Pd–O"}, {"frequency_cm-1": 573, "symmetry": "Ag", "relative_intensity": null, "raman_active": true, "kinetic_energy": "O 97%", "motion": "stretches Pd–O and Mg–O"}, {"frequency_cm-1": 607, "symmetry": "Bu (⊥ b)", "relative_intensity": 6, "raman_active": false, "kinetic_energy": "O 82%", "motion": "stretches Pd–O and Mg–O"}, {"frequency_cm-1": 636, "symmetry": "Ag", "relative_intensity": null, "raman_active": true, "kinetic_energy": "O 89%", "motion": "bends BO₃ groups"}, {"frequency_cm-1": 655, "symmetry": "Ag", "relative_intensity": null, "raman_active": true, "kinetic_energy": "O 93%", "motion": "bends BO₃ groups"}, {"frequency_cm-1": 663, "symmetry": "Bu (⊥ b)", "relative_intensity": 3, "raman_active": false, "kinetic_energy": "O 79%", "motion": "bends BO₃ groups"}, {"frequency_cm-1": 675, "symmetry": "Bu (⊥ b)", "relative_intensity": 0, "raman_active": false, "kinetic_energy": "O 90%", "motion": "bends BO₃ groups"}, {"frequency_cm-1": 704, "symmetry": "Au (∥ b)", "relative_intensity": 19, "raman_active": false, "kinetic_energy": "B 77%, O 23%", "motion": "bends BO₃ groups"}, {"frequency_cm-1": 705, "symmetry": "Bg", "relative_intensity": null, "raman_active": true, "kinetic_energy": "B 76%, O 23%", "motion": "bends BO₃ groups"}, {"frequency_cm-1": 922, "symmetry": "Bu (⊥ b)", "relative_intensity": 12, "raman_active": false, "kinetic_energy": "O 86%", "motion": "stretches B–O"}, {"frequency_cm-1": 931, "symmetry": "Ag", "relative_intensity": null, "raman_active": true, "kinetic_energy": "O 92%", "motion": "stretches B–O"}, {"frequency_cm-1": 1131, "symmetry": "Bu (⊥ b)", "relative_intensity": 100, "raman_active": false, "kinetic_energy": "B 59%, O 41%", "motion": "stretches B–O antisymmetrically"}, {"frequency_cm-1": 1238, "symmetry": "Ag", "relative_intensity": null, "raman_active": true, "kinetic_energy": "B 61%, O 38%", "motion": "stretches B–O antisymmetrically"}, {"frequency_cm-1": 1412, "symmetry": "Bu (⊥ b)", "relative_intensity": 90, "raman_active": false, "kinetic_energy": "B 74%, O 25%", "motion": "stretches B–O antisymmetrically"}, {"frequency_cm-1": 1433, "symmetry": "Ag", "relative_intensity": null, "raman_active": true, "kinetic_energy": "B 74%, O 25%", "motion": "stretches B–O antisymmetrically"}]}, "structure": {"cell": {"a": 16.832, "b": 3.09, "c": 5.203, "beta": 90.39}, "sites": [["Mg", "2a", 0, 0, 0], ["Mg", "4i", 0.1847, 0, 0.3356], ["Pd", "2d", 0, 0.5, 0.5], ["B", "4i", 0.3508, 0, 0.1585], ["O", "4i", 0.0591, 0, 0.3428], ["O", "4i", 0.3086, 0, 0.3801], ["O", "4i", 0.3227, 0, 0.9169], ["O", "4i", 0.4362, 0, 0.1715]], "relaxed_in": "r²SCAN", "starting_structure": "a guess, made by putting other elements into another crystal's structure, and relaxing or resizing it with learned potentials"}, "ground_state": {"method": "r²SCAN", "program": "dft", "energy_above_hull_meV_per_atom": 0, "magnetic_order": "none"}, "notes_on_the_results": {"notes": ["The second strongest line, at 1412 cm⁻¹, is 90% as strong as the strongest, so a small error could make them change places.", "The Born charges, as means over directions and each element's atoms, are 2.20 for Mg, 2.84 for Pd, 2.03 for B and −1.69 for O. A line's dipole needn't follow from the mean Born charges, since their principal values run from 0.83 to 2.96 for Mg, from 1.05 to 4.99 for Pd, from 0.83 to 2.93 for B and from −3.05 to −0.63 for O."]}, "run_times": {"this_property": ["r²SCAN DFPT Γ-point phonons, permittivity and Born charges with their ground state (14 atoms, 135 k-points, further k-points of its own for the field's response): 31 s on 16 vCPUs (AMD EPYC)."]}}